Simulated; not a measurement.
{"formula": "Fr2AgBiF6", "space_group": "Fm-3m", "property": "Bader charges", "method": {"name": "r²SCAN, with Bader's analysis of the density", "program": "our DFT code", "known_error": "In our tests on over 100 crystals, our DFT code's and VASP's mean charges of an element differed by 0.01 e in the median, and by about 0.3 e at most, in perchlorates, where our DFT code's match a calculation with all the electrons."}, "notes": ["A Bader charge is not an oxidation state: in a salt it's usually smaller, and in an alloy it also counts how the atoms share the space.", "Our own script averages the atoms' charges, and gives any maximum of the density on a bond between two like atoms of a non-metal or metalloid to those atoms.", "The values leave out spin–orbit coupling.", "The remaining notes are on the crystal's structure and ground state.", "Nearly all the compounds of Fr from which the hull is built are copies of like elements' compounds, so a missing competing phase is likelier than usual.", "r²SCAN puts Cu's and Ag's filled d levels too high, so such a compound's gap is typically 1 to 2 eV too narrow, and can close.", "With spin–orbit coupling a gap in r²SCAN is usually too narrow, so it needn't be nearer the real one than the gap without."], "values": {"mean_charges_e": {"Fr": 0.93, "Ag": 0.79, "Bi": 2.18, "F": -0.81}, "mean_basin_volumes_Å3": {"Fr": 38.3, "Ag": 19.3, "Bi": 16.9, "F": 16.0}}, "structure": {"cell": {"a": 9.422}, "sites": [["Fr", "8c", 0.25, 0.25, 0.25], ["Ag", "4a", 0, 0, 0], ["Bi", "4b", 0.5, 0.5, 0.5], ["F", "24e", 0.2597, 0, 0]], "relaxed_in": "r²SCAN", "starting_structure": "a guess, made by putting other elements into another crystal's structure, with its cell estimated from like compounds, by learned potentials and a fit to DFT's volumes"}, "ground_state": {"method": "r²SCAN", "program": "our DFT code", "energy_above_hull_meV_per_atom": 0, "magnetic_order": "none"}, "run_times": {"this_property": ["Our DFT code, r²SCAN single point with Bader charges (10 atoms, 6×6×6 k-mesh): 17 s on 4 vCPUs (Intel Xeon)."]}}